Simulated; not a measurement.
{"formula": "BeSb2F12", "space_group": "P1", "property": "Bader charges", "method": {"name": "r²SCAN+rVV10, with Bader's analysis of the density", "program": "our DFT code", "known_error": "In our tests on over 100 crystals, our DFT code's and VASP's mean charges of an element differed by 0.01 e in the median, and by about 0.3 e at most, in perchlorates, where our DFT code's match a calculation with all the electrons."}, "notes": ["Sites are numbered by element in the order of the structure's list, and are given only where an element's atoms differ by 0.05 e or more.", "A Bader charge is not an oxidation state: in a salt it's usually smaller, and in an alloy it also counts how the atoms share the space.", "Our own script averages the atoms' charges, and gives any maximum of the density on a bond between two like atoms of a non-metal or metalloid to those atoms.", "The values leave out spin–orbit coupling.", "The remaining notes are on the crystal's structure and ground state.", "The gap of a halide in r²SCAN+rVV10 is typically 25 to 35% too narrow, by our tests."], "values": {"mean_charges_e": {"Be": 1.79, "Sb": 3.39, "F": -0.71}, "charges_of_unlike_sites_e": {"F1": -0.8, "F2": -0.66, "F3": -0.79, "F4": -0.67, "F5": -0.66, "F6": -0.68, "F7": -0.67, "F8": -0.66, "F9": -0.8, "F10": -0.68, "F11": -0.8, "F12": -0.68}, "mean_basin_volumes_Å3": {"Be": 1.3, "Sb": 8.4, "F": 14.1}}, "structure": {"cell": {"a": 4.866, "b": 4.816, "c": 8.459, "alpha": 74.2, "beta": 83.88, "gamma": 79.77}, "sites": [["Be", "1a", 0, 0, 0], ["Sb", "1a", 0.0367, 0.3483, 0.2819], ["Sb", "1a", 0.5714, 0.8674, 0.7545], ["F", "1a", 0.1362, 0.7248, 0.1306], ["F", "1a", 0.1566, 0.4326, 0.4611], ["F", "1a", 0.2109, 0.0624, 0.8441], ["F", "1a", 0.388, 0.1717, 0.2199], ["F", "1a", 0.4088, 0.8413, 0.5725], ["F", "1a", 0.4577, 0.5321, 0.896], ["F", "1a", 0.656, 0.2387, 0.6533], ["F", "1a", 0.6831, 0.5694, 0.2825], ["F", "1a", 0.7206, 0.9333, 0.9537], ["F", "1a", 0.9101, -0.0005, 0.3907], ["F", "1a", 0.9388, 0.273, 0.0709], ["F", "1a", 0.9299, 0.6699, 0.7257]], "relaxed_in": "r²SCAN+rVV10", "starting_structure": "a guess, made by putting other elements into another crystal's structure, and relaxing or resizing it with learned potentials"}, "ground_state": {"method": "r²SCAN+rVV10", "program": "our DFT code", "energy_above_hull_meV_per_atom": 0, "magnetic_order": "none"}, "run_times": {"this_property": ["Our DFT code, r²SCAN+rVV10 single point with Bader charges (15 atoms, 224 k-points): 22 s on 16 vCPUs (Intel Xeon)."]}}